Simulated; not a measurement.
{"material": "P4/mmm NbIr(101) on P3₁21 AlAsO₄(01-12)", "family": "metals on semiconductors and insulators", "design": {"substrate": "AlAsO4", "film": "NbIr", "fit": 1}, "method": "One abrupt interface between two stoichiometric slabs in vacuum, at 0 K, with the film strained to the substrate. Indices are on the axes of each space group's standard setting. Each crystal was relaxed beforehand in r²SCAN+rVV10 in VASP. The learned potential PET-MAD ranked its faces and endings, and with D3 chose the arrangement, and but for magnetic metals and some other magnets set the film's thinning and inner displacements and each slab's far face, which DFT holds as they are. r²SCAN+rVV10 in our DFT code (PAW, 480 eV, dipole correction) relaxed up to 6 Å on each side of the interface, and the same atoms of each slab alone, for up to three pairs of endings. The values are those of the pair with the highest work of separation less the cost of its two cuts, which is the potential's less what the bare slabs gain in DFT. Band edges are those of the unstrained bulk crystals in HSE06, plus any spin–orbit shift from r²SCAN in VASP, lined up by the atoms' potentials in each slab's middle, and followed to the interface along any field there.", "check_against_measurements": {"summary": "The barriers were compared with published measurements on 249 pairs, whatever face was measured and with a pair's two barriers related by its measured gap, and were 0.45 eV off for electrons and 0.53 for holes (root mean square), with the largest misses on wide gaps. Their differences between two substrates under one metal beat predicting none, though for electrons only narrowly without the gaps of over 5 eV, but those between two metals on one substrate didn't: they were 0.44 eV off against 0.38, though 70% of those measured at 0.2 eV or more had the right sign. The works were compared with those of 62 pairs, mostly from liquid drops on ceramics or glass and then raised by 28% (the median by which the solid metals' calculated surface energies exceed their liquids' measured surface tensions), and were 0.76 J/m² too high on average, most of all on nitrides, SiC and diamond, and their differences were worse than predicting none (1.04 against 0.54 J/m²). The dipole is unchecked. Where two metals' barriers were calculated to differ by 0.65 eV or more, the measured difference was typically a third of that, so a ranking of metals is the calculation's, and may not hold in real contacts. The 25 electron barriers that were calculated at 0.6 eV or less, with 1.5 eV or more for holes, were 0.5 eV too low on average. About a fifth of the library was added after this comparison: most of its magnets, ordered alloys and semimetals, every crystal of over 24 atoms, and those with Pr, Nd or a noble gas. Eleven electron barriers with those metals, seven of them Cr's, were then 0.77 eV off, or 0.43 without Cr on BN, which was 2.2 eV too low. Three more were stopped unfinished.", "properties": {"electron barrier": {"bar": "missed, with an error in a change of substrate of 0.63 eV, against a bar of 0.40 and 1.31 for predicting no change", "least_change_taken_as_resolved": "0.65 eV"}, "hole barrier": {"bar": "missed, with an error in a change of substrate of 0.80 eV, against a bar of 0.40 and 1.71 for predicting no change", "least_change_taken_as_resolved": "0.8 eV"}}, "failed": {"a barrier's change between two metals on one substrate": "an error of 0.44 eV, against a bar of 0.40 and 0.38 for predicting no change", "work of separation": "an error in a change of 1.04 J/m², against a bar of 0.45 and 0.54 for predicting no change"}}, "known_limit": "Against measurements of liquid metals on crystals with a gap, this method's works of separation did worse than predicting no change. They are those of ideal, clean faces, and can be many times the measured ones, above all on diamond, SiC and nitrides.", "warnings": ["Nothing tests how far the two crystals would react in time, or whether this interface could be grown. Other faces, endings or oxygen contents can give very different values."], "caution": "Some of these results are doubtful; see the notes after them.", "substrate": {"formula": "AlAsO4", "space_group": "P3_121", "lattice_lengths_A": [4.959, 4.959, 11.207], "face": "(01-12)", "cells_in_the_ending": 1, "outer_planes_before_relaxing": "O₂, AlAsO₂ at 0.9 Å, AlAsO₄ at 1.4 Å, AlAsO₂ at 1.8 Å", "on_the_relaxed_bare_face": "each element's outermost atom lies at a depth of 0.0 Å for O, 1.2 Å for As and 1.6 Å for Al", "hse06_gap_eV": 6.23, "r2scan_rvv10_gap_without_spin_orbit_coupling_eV": 4.91, "spin_orbit_coupling_included": true, "bare_ionisation_energy_eV": 10.84, "bare_electron_affinity_eV": 4.61}, "film": {"formula": "NbIr", "space_group": "P4/mmm", "lattice_lengths_A": [2.853, 2.853, 3.857], "face": "(101)", "cells_in_the_ending": 1, "outer_planes_before_relaxing": "NbIr, NbIr at 2.3 Å", "on_the_relaxed_bare_face": "each element's outermost atom lies at a depth of 0.0 Å for Nb and 0.1 Å for Ir", "note": "The lattice lengths are the unstrained crystal's, and the bare levels the strained film's.", "bare_work_function_eV": 4.51}, "fit": "5 cells of NbIr(101) on 1 of AlAsO₄(01-12), with [10-1] along [2-1-10], in 70.0 Å² and 168 atoms; the film is strained by +3.4% and −1.0% in the plane and −1.1% along its normal", "values": {"electron_barrier_eV": 1.25, "hole_barrier_eV": 4.98, "work_of_separation_J_per_m2": 2.41, "shortest_distance_across_A": 2.01, "interface_dipole_eV": -1.35}, "standard_errors": {}, "definitions": {"electron_barrier_eV": "The substrate's conduction edge less the Fermi level.", "hole_barrier_eV": "The Fermi level less the substrate's valence edge.", "work_of_separation_J_per_m2": "The energy to part the interface into two relaxed slabs, with the film still strained.", "shortest_distance_across_A": "The shortest distance between an atom of the substrate and one of the film.", "interface_dipole_eV": "How far joining raises the film's levels against the substrate's, from where a common vacuum level puts them."}, "search": ["the learned potential PET-MAD, with D3's dispersion, relaxed 32 placings, and has a work of separation of 2.45 J/m² for this one", "AlAsO₄ ends, before relaxing and in one cell of its face, in O₂, AlAsO₂ at 0.9 Å, AlAsO₄ at 1.4 Å, AlAsO₂ at 1.8 Å", "NbIr ends, before relaxing and in one cell of its face, in NbIr, NbIr at 2.3 Å", "NbIr's (101) is (111) on the fcc-like axes that are often used for it"], "other_endings": [], "bonding": "shortest distance across 2.01 Å (Nb–O, the film's atom first); contacts within 1.17 times their covalent radii and 0.7 Å of both atoms' shortest: Nb–O 8.6 per nm² at 2.01–2.40 Å, Ir–O 1.4 per nm² at 2.12 Å, Ir–As 1.4 per nm² at 2.37 Å, Ir–Al 2.9 per nm² at 2.50–2.95 Å, Nb–Al 1.4 per nm² at 2.90 Å", "structure": {"cell_A": [[4.959, 0.0, 0.0], [0.0, 14.119, 0.0], [0.0, 0.0, 46.08]], "symbols": "O O O O Al As O O Al As O O As Al O O O O O O O O Al As O O Al As O O As Al O O O O O O O O Al As O O Al As O O As Al O O O O O O O O Al As O O Al As O O As Al O O O O O O O O Al As O O Al As O O As Al O O O O O O O O Al As O O Al As O O As Al O O O O Nb Ir Nb Ir Nb Ir Nb Ir Nb Ir Nb Ir Nb Ir Nb Ir Nb Ir Nb Ir Nb Ir Nb Ir Nb Ir Nb Ir Nb Ir Nb Ir Nb Ir Nb Ir Nb Ir Nb Ir Nb Ir Nb Ir Nb Ir Nb Ir Nb Ir Nb Ir Nb Ir Nb Ir Nb Ir Nb Ir", "substrate_atoms": 108, "positions_from_the_learned_potential_A": [[2.09, 3.02, 7.16], [3.46, 9.32, 6.69], [4.76, 0.7, 7.6], [1.51, 7.55, 7.61], [1.63, 11.78, 8.88], [3.17, 4.16, 7.99], [4.28, 5.43, 7.59], [2.53, 13.11, 8.14], [0.73, 2.21, 8.08], [2.61, 8.8, 7.97], [1.95, 4.91, 8.86], [0.01, 12.18, 8.46], [4.09, 13.6, 8.55], [0.78, 6.21, 8.45], [1.78, 10.09, 8.78], [4.28, 3.1, 8.7], [3.57, 8.3, 9.32], [1.46, 1.61, 9.55], [3.97, 13.97, 10.21], [0.97, 6.86, 10.1], [1.8, 12.07, 10.85], [4.24, 5.04, 11.01], [3.61, 8.93, 10.93], [1.12, 1.99, 11.14], [1.93, 3.4, 11.52], [4.55, 10.47, 11.25], [2.82, 13.52, 11.44], [0.22, 6.35, 11.49], [4.49, 2.2, 11.58], [2.07, 9.42, 11.64], [1.11, 10.76, 11.87], [3.6, 3.69, 11.88], [4.24, 7.65, 11.95], [1.72, 0.65, 11.96], [1.24, 5.97, 12.78], [3.72, 13.05, 12.86], [1.24, 11.16, 13.5], [3.72, 4.12, 13.58], [4.2, 9.44, 14.4], [1.76, 2.45, 14.41], [1.12, 6.4, 14.48], [3.59, 13.46, 14.49], [4.44, 0.77, 14.79], [2.0, 7.89, 14.81], [0.24, 10.8, 14.88], [2.73, 3.74, 14.88], [2.0, 13.72, 14.96], [4.44, 6.72, 14.98], [3.59, 8.15, 15.28], [1.12, 1.08, 15.29], [1.76, 5.04, 15.36], [4.2, 12.16, 15.37], [3.72, 3.36, 16.19], [1.24, 10.44, 16.27], [3.72, 8.55, 16.91], [1.24, 1.51, 16.98], [1.72, 6.83, 17.81], [4.24, 13.95, 17.82], [3.6, 3.79, 17.89], [1.11, 10.84, 17.9], [1.96, 12.27, 18.19], [4.48, 5.27, 18.22], [2.72, 8.19, 18.29], [0.25, 1.13, 18.29], [4.48, 11.1, 18.37], [1.96, 4.1, 18.39], [1.11, 5.53, 18.69], [3.6, 12.59, 18.7], [4.24, 2.42, 18.76], [1.72, 9.55, 18.78], [1.24, 0.75, 19.6], [3.72, 7.83, 19.67], [1.24, 5.94, 20.32], [3.72, 13.02, 20.39], [4.28, 4.29, 21.5], [1.62, 11.44, 21.0], [1.18, 1.23, 21.27], [3.54, 8.27, 21.27], [4.34, 9.72, 21.51], [2.05, 2.71, 21.72], [0.31, 5.72, 21.76], [2.64, 12.64, 21.62], [1.95, 8.53, 21.75], [4.5, 1.55, 21.8], [3.65, 2.92, 22.19], [1.04, 10.04, 21.86], [1.81, 13.99, 22.17], [4.2, 7.04, 22.21], [3.38, 12.04, 23.0], [1.48, 5.58, 23.14], [3.71, 3.16, 23.87], [1.05, 10.63, 23.51], [1.59, 1.48, 24.94], [4.44, 8.72, 24.73], [3.47, 12.63, 24.63], [1.22, 5.8, 24.77], [2.08, 7.07, 25.58], [4.6, 13.96, 24.5], [2.58, 2.87, 25.13], [0.38, 10.13, 24.94], [4.55, 6.02, 25.07], [2.08, 13.0, 25.71], [0.69, 0.26, 25.77], [3.87, 7.47, 25.85], [4.34, 11.36, 25.57], [1.72, 4.39, 25.59], [1.72, 9.95, 25.94], [3.2, 2.79, 26.78], [2.29, 4.32, 39.39], [4.77, 5.72, 39.33], [4.47, 4.31, 37.1], [1.94, 5.73, 37.16], [2.65, 4.32, 34.83], [0.17, 5.73, 34.83], [0.9, 4.32, 32.57], [3.38, 5.73, 32.57], [4.09, 4.26, 30.31], [1.66, 5.73, 30.2], [2.07, 4.35, 27.87], [4.46, 5.74, 28.12], [2.29, 7.14, 39.39], [4.77, 8.54, 39.33], [4.47, 7.14, 37.1], [1.94, 8.55, 37.16], [2.65, 7.14, 34.83], [0.17, 8.55, 34.83], [0.9, 7.14, 32.57], [3.38, 8.55, 32.57], [4.06, 7.15, 30.32], [1.62, 8.56, 30.21], [1.88, 7.12, 27.96], [4.44, 8.51, 28.09], [2.29, 9.97, 39.39], [4.77, 11.37, 39.33], [4.47, 9.96, 37.1], [1.94, 11.37, 37.16], [2.65, 9.96, 34.83], [0.17, 11.38, 34.83], [0.9, 9.96, 32.57], [3.38, 11.38, 32.57], [4.05, 10.05, 30.33], [1.61, 11.38, 30.18], [2.06, 9.96, 27.9], [4.59, 11.39, 28.09], [2.29, 12.79, 39.39], [4.77, 0.07, 39.33], [4.47, 12.78, 37.1], [1.94, 0.08, 37.16], [2.65, 12.79, 34.83], [0.17, 0.08, 34.83], [0.9, 12.79, 32.57], [3.38, 0.08, 32.57], [4.06, 12.83, 30.26], [1.63, 0.03, 30.29], [2.25, 12.77, 27.81], [4.87, 0.1, 28.03], [2.29, 1.5, 39.39], [4.77, 2.9, 39.33], [4.47, 1.49, 37.1], [1.94, 2.9, 37.16], [2.65, 1.49, 34.83], [0.17, 2.91, 34.83], [0.9, 1.49, 32.57], [3.38, 2.91, 32.57], [4.13, 1.46, 30.33], [1.66, 2.92, 30.23], [2.33, 1.45, 28.15], [4.84, 2.93, 28.13]], "relaxed_positions_A": [[2.09, 3.02, 7.16], [3.46, 9.32, 6.69], [4.76, 0.7, 7.6], [1.51, 7.55, 7.61], [1.63, 11.78, 8.88], [3.17, 4.16, 7.99], [4.28, 5.43, 7.59], [2.53, 13.11, 8.14], [0.73, 2.21, 8.08], [2.61, 8.8, 7.97], [1.95, 4.91, 8.86], [0.01, 12.18, 8.46], [4.09, 13.6, 8.55], [0.78, 6.21, 8.45], [1.78, 10.09, 8.78], [4.28, 3.1, 8.7], [3.57, 8.3, 9.32], [1.46, 1.61, 9.55], [3.97, 13.97, 10.21], [0.97, 6.86, 10.1], [1.8, 12.07, 10.85], [4.24, 5.04, 11.01], [3.61, 8.93, 10.93], [1.12, 1.99, 11.14], [1.93, 3.4, 11.52], [4.55, 10.47, 11.25], [2.82, 13.52, 11.44], [0.22, 6.35, 11.49], [4.49, 2.2, 11.58], [2.07, 9.42, 11.64], [1.11, 10.76, 11.87], [3.6, 3.69, 11.88], [4.24, 7.65, 11.95], [1.72, 0.65, 11.96], [1.24, 5.97, 12.78], [3.72, 13.05, 12.86], [1.24, 11.16, 13.5], [3.72, 4.12, 13.58], [4.2, 9.44, 14.4], [1.76, 2.45, 14.41], [1.12, 6.4, 14.48], [3.59, 13.46, 14.49], [4.44, 0.77, 14.79], [2.0, 7.89, 14.81], [0.24, 10.8, 14.88], [2.73, 3.74, 14.88], [2.0, 13.72, 14.96], [4.44, 6.72, 14.98], [3.59, 8.15, 15.28], [1.12, 1.08, 15.29], [1.76, 5.04, 15.36], [4.2, 12.16, 15.37], [3.72, 3.36, 16.19], [1.24, 10.44, 16.27], [3.72, 8.55, 16.91], [1.24, 1.51, 16.98], [1.72, 6.83, 17.81], [4.24, 13.95, 17.82], [3.6, 3.79, 17.89], [1.11, 10.84, 17.9], [1.96, 12.27, 18.19], [4.48, 5.27, 18.22], [2.72, 8.19, 18.29], [0.25, 1.13, 18.29], [4.48, 11.1, 18.37], [1.96, 4.1, 18.39], [1.11, 5.53, 18.69], [3.6, 12.59, 18.7], [4.24, 2.42, 18.76], [1.72, 9.55, 18.78], [1.24, 0.75, 19.6], [3.72, 7.83, 19.67], [1.24, 5.94, 20.32], [3.72, 13.02, 20.39], [4.29, 4.29, 21.52], [1.64, 11.44, 21.0], [1.17, 1.24, 21.29], [3.57, 8.28, 21.28], [4.38, 9.73, 21.45], [2.06, 2.72, 21.69], [0.33, 5.71, 21.8], [2.64, 12.63, 21.63], [1.98, 8.55, 21.74], [4.48, 1.56, 21.78], [3.64, 2.93, 22.22], [1.06, 10.06, 21.9], [1.8, 13.98, 22.14], [4.22, 7.04, 22.19], [3.4, 12.04, 22.99], [1.51, 5.58, 23.13], [3.69, 3.13, 23.89], [1.05, 10.64, 23.53], [1.57, 1.47, 24.97], [4.48, 8.71, 24.69], [3.47, 12.63, 24.64], [1.27, 5.82, 24.78], [2.15, 7.06, 25.56], [4.61, 13.94, 24.48], [2.57, 2.84, 25.19], [0.38, 10.13, 24.96], [4.6, 6.04, 25.04], [2.06, 13.0, 25.68], [0.7, 0.19, 25.77], [3.95, 7.5, 25.89], [4.32, 11.34, 25.54], [1.73, 4.39, 25.58], [1.73, 9.95, 25.94], [3.2, 2.81, 26.83], [2.28, 4.31, 39.4], [4.76, 5.71, 39.35], [4.46, 4.31, 37.12], [1.93, 5.72, 37.18], [2.64, 4.31, 34.85], [0.16, 5.72, 34.85], [0.89, 4.31, 32.58], [3.37, 5.72, 32.58], [4.16, 4.24, 30.36], [1.73, 5.73, 30.21], [2.02, 4.36, 27.89], [4.49, 5.73, 28.19], [2.28, 7.14, 39.4], [4.76, 8.54, 39.35], [4.46, 7.13, 37.12], [1.93, 8.54, 37.18], [2.64, 7.13, 34.85], [0.16, 8.55, 34.85], [0.89, 7.13, 32.58], [3.37, 8.55, 32.58], [4.16, 7.14, 30.37], [1.68, 8.55, 30.23], [1.93, 7.15, 27.95], [4.46, 8.49, 28.14], [2.28, 9.96, 39.4], [4.76, 11.36, 39.35], [4.46, 9.95, 37.12], [1.93, 11.37, 37.18], [2.64, 9.96, 34.85], [0.16, 11.37, 34.85], [0.89, 9.96, 32.58], [3.37, 11.37, 32.58], [4.14, 10.05, 30.36], [1.67, 11.38, 30.24], [2.05, 9.97, 27.93], [4.6, 11.35, 28.16], [2.28, 12.78, 39.4], [4.76, 0.06, 39.35], [4.46, 12.78, 37.12], [1.93, 0.07, 37.18], [2.64, 12.78, 34.85], [0.16, 0.07, 34.85], [0.89, 12.78, 32.58], [3.37, 0.07, 32.58], [4.12, 12.84, 30.29], [1.67, 0.03, 30.3], [2.24, 12.75, 27.88], [4.91, 0.09, 28.02], [2.28, 1.49, 39.4], [4.76, 2.89, 39.35], [4.46, 1.48, 37.12], [1.93, 2.9, 37.18], [2.64, 1.49, 34.85], [0.16, 2.9, 34.85], [0.89, 1.49, 32.58], [3.37, 2.9, 32.58], [4.18, 1.44, 30.35], [1.73, 2.92, 30.25], [2.29, 1.43, 28.17], [4.85, 2.91, 28.16]], "largest_force_eV_per_A": 0.077}, "notes_on_the_results": {"warnings": ["Alone, the slab of AlAsO₄ has states deep in its gap, as a face that isn't fully reconstructed does. Its bare levels, the dipole and the work may therefore be far from a real surface's, and so may the line-up where the crystals hardly bond.", "Alone, the slab of AlAsO₄ has rearranged, moving an atom of O by 2.1 Å. Its bare levels are that slab's, and the work is measured against it."]}, "run_times": ["structure search with the learned potential PET-MAD and D3 (168 atoms): 554 s on 16 vCPUs (AMD EPYC).", "r²SCAN+rVV10 potentials and edges of a bulk crystal in our DFT code (18 atoms): 13 s on 16 vCPUs (Intel Xeon).", "HSE06 band edges of a bulk crystal in our DFT code (18 atoms): 14 s on 16 vCPUs (AMD EPYC).", "r²SCAN+rVV10 relaxation of a slab in our DFT code, 3 runs (60 to 168 atoms): 60 to 1,004 s each on 16 vCPUs (AMD EPYC, Intel Xeon).", "r²SCAN+rVV10 single point of a slab in our DFT code, 3 runs (60 to 168 atoms): 63 to 304 s each on 16 vCPUs (AMD EPYC)."]}